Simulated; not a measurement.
{"material": "Pnma CaZrO₃(010) on I-4 ZnIn₂Se₄(100)", "family": "junctions of semiconductors and insulators", "design": {"substrate": "ZnIn2Se4", "film": "CaZrO3", "fit": 1}, "method": "One abrupt interface between two stoichiometric slabs in vacuum, at 0 K, with the film strained to the substrate. Indices are on the axes of each space group's standard setting. Each crystal was relaxed beforehand in r²SCAN+rVV10 in VASP. The learned potential PET-MAD ranked its faces and endings, and with D3 chose the arrangement, and but for magnetic metals and some other magnets set the film's thinning and inner displacements and each slab's far face, which DFT holds as they are. r²SCAN+rVV10 in our DFT code (PAW, 480 eV, dipole correction) relaxed up to 6 Å on each side of the interface, and the same atoms of each slab alone, for up to three pairs of endings. The values are those of the pair with the highest work of separation less the cost of its two cuts, which is the potential's less what the bare slabs gain in DFT. Band edges are those of the unstrained bulk crystals in HSE06, plus any spin–orbit shift from r²SCAN in VASP, lined up by the atoms' potentials in each slab's middle, and followed to the interface along any field there.", "check_against_measurements": {"summary": "The valence offsets were compared with published measurements on 103 pairs, whatever face was measured, and the conduction offsets on 40, many of them derived from measured gaps. They were 0.91 and 0.93 eV off (root mean square). Half of the valence offsets were within 0.38 eV, but 19 missed by over 1 eV, and the worst by 3.9 eV. Sorted afterwards, those with a face that is said to be made neutral by a partly filled plane, or with a warning of a field, did no better than predicting no change, and those with a gap of over 6 eV were about 1.2 eV off. The work and the dipole are unchecked. About a fifth of the library was added after this comparison: most of its magnets, ordered alloys and semimetals, every crystal of over 24 atoms, and those with Pr, Nd or a noble gas.", "properties": {"valence offset": {"bar": "missed, with a mean error in a change of 0.92 eV, against a bar of 0.35 and 1.76 for predicting no change", "least_change_taken_as_resolved": "0.95 eV"}, "conduction offset": {"bar": "missed, with a mean error in a change of 0.70 eV, against a bar of 0.35 and 1.42 for predicting no change", "least_change_taken_as_resolved": "0.95 eV"}}}, "known_limit": "Our DFT code often warns that a k-mesh, which is shifted off Γ, lacks the crystal's symmetry. For 107 bulk crystals with that warning, the HSE06 gaps were within 0.1 eV of VASP's. Its effect on the slabs is untested.", "warnings": ["Nothing tests how far the two crystals would react in time, or whether this interface could be grown. Other faces, endings or oxygen contents can give very different values."], "caution": "Some of these results are doubtful; see the notes after them.", "substrate": {"formula": "ZnIn2Se4", "space_group": "I-4", "lattice_lengths_A": [5.704, 5.704, 11.548], "face": "(100)", "cells_in_the_ending": 1, "outer_planes_before_relaxing": "Se₂, ZnIn₂ at 1.6 Å, Se₃ at 3.0 Å (the cut goes through a plane of Se₃, and leaves it partly filled, with Se₂)", "on_the_relaxed_bare_face": "each element's outermost atom lies at a depth of 0.0 Å for Se, 1.3 Å for In and 2.0 Å for Zn", "hse06_gap_eV": 1.82, "r2scan_rvv10_gap_without_spin_orbit_coupling_eV": 1.47, "spin_orbit_coupling_included": true, "bare_ionisation_energy_eV": 6.76, "bare_electron_affinity_eV": 4.95}, "film": {"formula": "CaZrO3", "space_group": "Pnma", "lattice_lengths_A": [5.766, 7.999, 5.572], "face": "(010)", "cells_in_the_ending": 1, "outer_planes_before_relaxing": "O₂, Zr₂ at 0.5 Å, O₂ at 0.9 Å, Ca₂O₂ at 2.5 Å", "on_the_relaxed_bare_face": "each element's outermost atom lies at a depth of 0.0 Å for O, 0.4 Å for Zr and 2.2 Å for Ca", "note": "The lattice lengths are the unstrained crystal's, and the bare levels the strained film's.", "hse06_gap_eV": 5.63, "r2scan_rvv10_gap_without_spin_orbit_coupling_eV": 4.57, "spin_orbit_coupling_included": true, "bare_ionisation_energy_eV": 7.02, "bare_electron_affinity_eV": 1.39}, "fit": "2 cells of CaZrO₃(010) on 1 of ZnIn₂Se₄(100), with [001] along [010], in 65.9 Å² and 156 atoms; the film is strained by +2.4% and +0.1% in the plane and −0.6% along its normal", "values": {"valence_offset_eV": -1.36, "conduction_offset_eV": 2.46, "work_of_separation_J_per_m2": 0.49, "shortest_distance_across_A": 2.07, "interface_dipole_eV": -1.1, "alignment": "straddling (type I), with the lower conduction edge in ZnIn₂Se₄ and the higher valence edge in ZnIn₂Se₄"}, "standard_errors": {}, "definitions": {"valence_offset_eV": "The film's valence edge less the substrate's.", "conduction_offset_eV": "The film's conduction edge less the substrate's.", "work_of_separation_J_per_m2": "The energy to part the interface into two relaxed slabs, with the film still strained.", "shortest_distance_across_A": "The shortest distance between an atom of the substrate and one of the film.", "interface_dipole_eV": "How far joining raises the film's levels against the substrate's, from where a common vacuum level puts them."}, "search": ["the learned potential PET-MAD, with D3's dispersion, relaxed 32 placings of 2 pairs of endings, and has a work of separation of 0.55 J/m² for this one", "ZnIn₂Se₄ ends, before relaxing and in one cell of its face, in Se₂, ZnIn₂ at 1.6 Å, Se₃ at 3.0 Å (the cut goes through a plane of Se₃, and leaves it partly filled, with Se₂)", "CaZrO₃ ends, before relaxing and in one cell of its face, in O₂, Zr₂ at 0.5 Å, O₂ at 0.9 Å, Ca₂O₂ at 2.5 Å"], "other_endings": ["in the same DFT with CaZrO₃ ending in Ca₂O₂, O₂ at 1.5 Å, Zr₂ at 2.0 Å, O₂ at 2.5 Å, which ranks 0.15 J/m² behind: valence offset +0.11 eV, conduction offset +3.92 eV, dipole −0.65 eV and work of separation 0.34 J/m², with a bare ionisation energy of 6.00 eV for CaZrO₃ and O–Se nearest across (its joined cell's furthest atom, of In, moved 0.75 Å)"], "bonding": "shortest distance across 2.07 Å (O–In, the film's atom first); contacts within 1.17 times their covalent radii and 0.7 Å of both atoms' shortest: O–In 1.5 per nm² at 2.07 Å, Zr–Se 6.1 per nm² at 2.94–3.16 Å", "structure": {"cell_A": [[5.704, 0.0, 0.0], [0.0, 11.548, 0.0], [0.0, 0.0, 56.0]], "symbols": "Se Se Zn In In Se Se Se Se Zn In In Se Se Se Se Zn In In Se Se Se Se Zn In In Se Se Se Se Zn In In Se Se Se Se Zn In In Se Se Se Se Zn In In Se Se Se Se Zn In In Se Se Ca Ca O O O O Zr Zr O O Ca Ca O O O O Zr Zr O O Ca Ca O O O O Zr Zr O O Ca Ca O O O O Zr Zr O O Ca Ca O O O O Zr Zr O O Ca Ca O O O O Zr Zr O O Ca Ca O O O O Zr Zr O O Ca Ca O O O O Zr Zr O O Ca Ca O O O O Zr Zr O O Ca Ca O O O O Zr Zr O O", "substrate_atoms": 56, "positions_from_the_learned_potential_A": [[4.33, 10.2, 6.57], [1.54, 7.04, 6.62], [2.51, 6.18, 8.53], [3.22, 11.06, 8.62], [0.02, 8.53, 7.94], [1.35, 4.26, 9.5], [4.47, 1.53, 9.62], [4.18, 7.36, 9.77], [1.33, 9.95, 9.87], [0.01, 0.02, 11.16], [5.69, 5.77, 11.14], [2.84, 2.9, 11.14], [4.2, 10.03, 12.37], [1.62, 7.29, 12.49], [1.23, 1.52, 12.64], [4.35, 4.26, 12.76], [2.85, 5.77, 13.99], [2.85, 0.0, 13.99], [5.7, 8.66, 13.99], [1.35, 4.26, 15.22], [4.48, 1.52, 15.34], [4.08, 7.29, 15.49], [1.5, 10.03, 15.62], [5.7, 0.0, 16.84], [5.7, 5.77, 16.84], [2.85, 2.89, 16.84], [4.2, 10.03, 18.07], [1.62, 7.29, 18.19], [1.23, 1.52, 18.35], [4.35, 4.26, 18.47], [2.85, 5.77, 19.7], [2.85, 0.0, 19.7], [5.7, 8.66, 19.7], [1.35, 4.26, 20.93], [4.48, 1.52, 21.05], [4.08, 7.29, 21.2], [1.5, 10.03, 21.32], [5.7, 0.0, 22.55], [5.7, 5.77, 22.55], [2.85, 2.89, 22.55], [4.2, 10.03, 23.78], [1.62, 7.29, 23.9], [1.18, 1.54, 24.04], [4.28, 4.35, 24.19], [2.89, 5.91, 25.54], [2.72, 11.45, 25.28], [5.65, 8.58, 25.4], [1.17, 4.64, 26.74], [4.26, 1.61, 26.43], [4.13, 7.41, 27.14], [1.45, 9.98, 27.01], [0.1, 0.29, 27.6], [0.09, 5.99, 28.73], [2.58, 2.87, 27.97], [1.11, 1.34, 29.41], [4.0, 4.29, 29.53], [5.35, 0.09, 49.22], [2.13, 2.98, 49.22], [0.01, 2.34, 49.43], [1.76, 5.23, 49.43], [3.4, 1.53, 47.91], [4.08, 4.42, 47.91], [2.34, 11.33, 47.51], [5.14, 2.67, 47.51], [1.23, 3.73, 47.09], [0.54, 0.84, 47.09], [5.21, 5.26, 45.47], [2.27, 2.38, 45.47], [4.55, 2.9, 45.48], [2.93, 0.01, 45.48], [0.61, 0.94, 43.95], [1.17, 3.82, 43.95], [5.17, 2.66, 43.51], [2.31, 11.32, 43.51], [4.02, 4.38, 43.06], [3.46, 1.49, 43.06], [5.1, 0.04, 41.52], [2.38, 2.92, 41.52], [0.07, 2.41, 41.52], [1.7, 5.29, 41.52], [3.46, 1.49, 39.98], [4.02, 4.38, 39.98], [2.31, 11.32, 39.53], [5.17, 2.66, 39.53], [1.17, 3.82, 39.09], [0.6, 0.93, 39.09], [5.23, 5.28, 37.55], [2.25, 2.39, 37.55], [4.55, 2.91, 37.55], [2.93, 0.02, 37.55], [0.65, 0.96, 35.89], [1.16, 3.88, 36.06], [5.14, 2.67, 35.56], [2.35, 11.26, 35.56], [4.03, 4.46, 35.32], [3.49, 1.47, 35.06], [5.11, 11.46, 33.5], [2.28, 2.66, 33.36], [5.69, 2.99, 33.65], [1.7, 5.68, 33.53], [3.71, 1.25, 32.01], [3.75, 4.15, 32.36], [2.25, 11.29, 31.68], [5.2, 2.73, 31.69], [1.08, 3.95, 31.37], [0.83, 1.13, 32.15], [5.35, 5.87, 49.22], [2.13, 8.76, 49.22], [0.01, 8.11, 49.43], [1.76, 11.0, 49.43], [3.4, 7.31, 47.91], [4.08, 10.19, 47.91], [2.34, 5.56, 47.51], [5.14, 8.45, 47.51], [1.23, 9.5, 47.09], [0.54, 6.61, 47.09], [5.21, 11.04, 45.47], [2.27, 8.15, 45.47], [4.55, 8.68, 45.48], [2.93, 5.79, 45.48], [0.61, 6.71, 43.95], [1.17, 9.6, 43.95], [5.17, 8.43, 43.51], [2.31, 5.54, 43.51], [4.02, 10.15, 43.06], [3.46, 7.26, 43.06], [5.1, 5.81, 41.52], [2.38, 8.7, 41.52], [0.07, 8.18, 41.52], [1.7, 11.07, 41.52], [3.46, 7.26, 39.98], [4.02, 10.15, 39.98], [2.31, 5.54, 39.53], [5.17, 8.43, 39.53], [1.17, 9.6, 39.09], [0.6, 6.71, 39.09], [5.23, 11.05, 37.55], [2.25, 8.16, 37.55], [4.55, 8.68, 37.55], [2.93, 5.79, 37.55], [0.66, 6.77, 36.08], [1.17, 9.62, 36.09], [5.2, 8.41, 35.58], [2.32, 5.53, 35.58], [4.11, 10.16, 35.18], [3.53, 7.27, 35.11], [5.07, 5.61, 33.61], [2.51, 8.51, 33.44], [0.15, 8.17, 33.49], [1.85, 10.81, 33.61], [3.72, 7.04, 31.93], [3.96, 9.91, 31.97], [2.34, 5.49, 31.63], [5.31, 8.43, 31.61], [1.13, 9.67, 31.16], [0.75, 6.77, 30.55]], "relaxed_positions_A": [[4.33, 10.2, 6.57], [1.54, 7.04, 6.62], [2.51, 6.18, 8.53], [3.22, 11.06, 8.62], [0.02, 8.53, 7.94], [1.35, 4.26, 9.5], [4.47, 1.53, 9.62], [4.18, 7.36, 9.77], [1.33, 9.95, 9.87], [0.01, 0.02, 11.16], [5.69, 5.77, 11.14], [2.84, 2.9, 11.14], [4.2, 10.03, 12.37], [1.62, 7.29, 12.49], [1.23, 1.52, 12.64], [4.35, 4.26, 12.76], [2.85, 5.77, 13.99], [2.85, 0.0, 13.99], [5.7, 8.66, 13.99], [1.35, 4.26, 15.22], [4.48, 1.52, 15.34], [4.08, 7.29, 15.49], [1.5, 10.03, 15.62], [5.7, 0.0, 16.84], [5.7, 5.77, 16.84], [2.85, 2.89, 16.84], [4.2, 10.03, 18.07], [1.62, 7.29, 18.19], [1.23, 1.52, 18.35], [4.35, 4.26, 18.47], [2.85, 5.77, 19.7], [2.85, 0.0, 19.7], [5.7, 8.66, 19.7], [1.35, 4.26, 20.93], [4.48, 1.52, 21.05], [4.08, 7.29, 21.2], [1.5, 10.03, 21.32], [5.7, 0.0, 22.55], [5.7, 5.77, 22.55], [2.85, 2.89, 22.55], [4.2, 10.03, 23.78], [1.62, 7.29, 23.9], [1.17, 1.55, 24.03], [4.29, 4.34, 24.19], [2.88, 5.9, 25.56], [2.73, 11.46, 25.29], [5.64, 8.57, 25.4], [1.15, 4.64, 26.75], [4.27, 1.62, 26.42], [4.15, 7.37, 27.14], [1.44, 9.98, 27.0], [0.12, 0.31, 27.62], [0.11, 5.94, 28.79], [2.58, 2.88, 27.98], [1.14, 1.35, 29.42], [3.99, 4.28, 29.55], [5.37, 0.11, 49.24], [2.15, 3.0, 49.24], [0.03, 2.35, 49.45], [1.78, 5.24, 49.45], [3.41, 1.55, 47.93], [4.1, 4.43, 47.93], [2.36, 11.34, 47.53], [5.16, 2.68, 47.53], [1.25, 3.74, 47.11], [0.56, 0.85, 47.11], [5.23, 5.28, 45.49], [2.29, 2.39, 45.49], [4.57, 2.91, 45.5], [2.95, 0.03, 45.5], [0.62, 0.95, 43.97], [1.19, 3.83, 43.97], [5.18, 2.67, 43.53], [2.33, 11.33, 43.53], [4.04, 4.39, 43.08], [3.48, 1.5, 43.08], [5.12, 0.05, 41.54], [2.4, 2.94, 41.54], [0.09, 2.42, 41.54], [1.72, 5.3, 41.54], [3.48, 1.5, 40.0], [4.04, 4.39, 40.0], [2.33, 11.33, 39.55], [5.18, 2.67, 39.55], [1.18, 3.84, 39.11], [0.62, 0.95, 39.11], [5.25, 5.29, 37.57], [2.27, 2.4, 37.57], [4.57, 2.92, 37.57], [2.94, 0.03, 37.57], [0.68, 0.98, 35.89], [1.16, 3.9, 36.09], [5.16, 2.68, 35.59], [2.37, 11.27, 35.59], [4.02, 4.46, 35.33], [3.53, 1.47, 35.07], [5.13, 11.47, 33.51], [2.31, 2.67, 33.42], [5.72, 3.07, 33.67], [1.7, 5.69, 33.55], [3.73, 1.27, 32.02], [3.73, 4.18, 32.39], [2.27, 11.31, 31.72], [5.22, 2.76, 31.73], [1.03, 4.03, 31.29], [0.85, 1.18, 32.19], [5.37, 5.88, 49.24], [2.15, 8.77, 49.24], [0.03, 8.13, 49.45], [1.78, 11.01, 49.45], [3.41, 7.32, 47.93], [4.1, 10.21, 47.93], [2.36, 5.57, 47.53], [5.16, 8.46, 47.53], [1.25, 9.51, 47.11], [0.56, 6.62, 47.11], [5.23, 11.05, 45.49], [2.29, 8.16, 45.49], [4.57, 8.69, 45.5], [2.95, 5.8, 45.5], [0.62, 6.72, 43.97], [1.19, 9.61, 43.97], [5.18, 8.44, 43.53], [2.33, 5.56, 43.53], [4.04, 10.16, 43.08], [3.48, 7.27, 43.08], [5.12, 5.82, 41.54], [2.4, 8.71, 41.54], [0.09, 8.19, 41.54], [1.72, 11.08, 41.54], [3.48, 7.28, 40.0], [4.04, 10.16, 40.0], [2.33, 5.56, 39.55], [5.18, 8.44, 39.55], [1.18, 9.61, 39.11], [0.62, 6.72, 39.11], [5.25, 11.06, 37.57], [2.27, 8.18, 37.57], [4.57, 8.69, 37.57], [2.94, 5.81, 37.57], [0.67, 6.78, 36.08], [1.19, 9.63, 36.1], [5.21, 8.42, 35.61], [2.33, 5.54, 35.61], [4.12, 10.17, 35.18], [3.55, 7.27, 35.13], [5.07, 5.62, 33.65], [2.52, 8.54, 33.49], [0.15, 8.2, 33.5], [1.86, 10.83, 33.63], [3.72, 7.07, 31.93], [3.94, 9.93, 31.99], [2.34, 5.51, 31.66], [5.31, 8.46, 31.62], [1.08, 9.75, 31.16], [0.75, 6.82, 30.56]], "largest_force_eV_per_A": 0.061}, "notes_on_the_results": {"warnings": ["ZnIn₂Se₄'s bare levels, and so the dipole, are those of its partly filled plane, and may be far from a real surface's. So may the line-up, where the crystals hardly bond."]}, "run_times": ["structure search with the learned potential PET-MAD and D3 (156 atoms): 253 s on 16 vCPUs (AMD EPYC).", "r²SCAN+rVV10 potentials and edges of a bulk crystal in our DFT code, 2 runs (7 to 20 atoms): 6 s each on 16 vCPUs (AMD EPYC).", "HSE06 band edges of a bulk crystal in our DFT code (7 atoms): 12 s on 16 vCPUs (AMD EPYC).", "HSE06 band edges of a bulk crystal in our DFT code (20 atoms): 22 s on 60 vCPUs (AMD EPYC).", "r²SCAN+rVV10 relaxation of a slab in our DFT code, 5 runs (56 to 156 atoms): 69 to 1,466 s each on 16 vCPUs (AMD EPYC, Intel Xeon).", "r²SCAN+rVV10 single point of a slab in our DFT code, 5 runs (56 to 156 atoms): 34 to 386 s each on 16 vCPUs (AMD EPYC, Intel Xeon)."]}